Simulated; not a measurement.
{"property": "nucleation of a metal on a surface: a small cluster, flat against heaped", "metal": "Mo", "atoms": 5, "substrate": "bare α-MoO₃(010)", "series": ["Mo clusters on bare α-MoO₃(010), by the number of atoms", "Clusters of 5 atoms on bare α-MoO₃(010), by the metal", "Clusters of 5 Mo atoms, by the substrate"], "slab": "The slab was cut from the bulk crystal, with one double layer of octahedra, of which the lower Mo and two in three of their O are held. Its cell has 72 atoms. The face's indices are those of the setting Pbnm. The slab is one sheet. A metal can give electrons to this oxide's low empty band. Its energies would then depend more on the cell, the k-mesh and any self-trapping, which weren't tested here.", "method": "Plane-wave PAW DFT, with a dipole correction, a 2×2 k-mesh shifted off Γ and 0.03 eV of Gaussian smearing, from which the energies are extrapolated to none. r²SCAN+rVV10 (cutoff 570 eV) chose the structures. PBEsol (510 eV) and rev-vdW-DF2 (510 eV) relaxed those again wherever they give a value, with no wider search. All are on r²SCAN+rVV10's lattice. In the DFT code each final energy had a search for lower electronic states with collinear spins, which doesn't try every magnetic order. There is no spin–orbit, zero-point or thermal term, and no vibrations were calculated. The free atom is in each method's lowest state, which needn't be the real atom's.", "search": "The learned potentials PET-MAD-S v1.6.0 and PET-OMat-S v1.0.0 (with D3) and a third one relaxed 630 random, grown and altered starts, some of them as deep as the lone adatom, and any that split or came within 4.3 Å of its periodic image was dropped. r²SCAN+rVV10 at 450 eV on a 1×1 k-mesh shifted off Γ began to relax 22 of their low structures, and went on with 6, of which 3 had the full settings. A potential also chose some of the relaxations' steps, but every structure here ends on DFT's own forces (at most 0.06 eV/Å, or 0.08 in the other relaxed methods).", "definitions": "A cluster is heaped if an atom sits on top of others, or stands over 1.2 Å above one and clearly further from the slab, so an upright one counts. Any other is called flat, and can be tilted, puckered or even three-dimensional. Either may be a saddle. One under which a bond of the slab has parted counts apart, as reacted. Reactions, alloying and defects weren't searched for. But for their difference, the energies are of the lower of flat and heaped, and a positive binding is a gain.", "known_errors": "This method missed our own marks against measurements. In r²SCAN+rVV10, dimers' binding on metals had a median error of 47% (0.09 eV; always guessing the measured median gives 34%), too strong in 6 of 14, with the right sign in 10 of 11 changes over 0.1 eV. Lone atoms' binding, nearly all on metals, had a median error of 26% (0.53 eV; always guessing the measured median gives 15%), too strong in 21 of 26, with the right sign in 48 of 62 changes over 0.1 eV. Whether the flat cluster of six is the lower gave the observed wetting in 50 of 59 pairs, and wrongly said 'wets' in 9 and 'does not wet' in 0, while guessing that metals alone are wetted gets 50. No nitride, silica or passivated face was among these. A search of twice the effort from another seed, on 25 random pairs of this sort, ended over 0.1 eV lower for 8 of 129 structures and as much higher for 1 (by at most 1.2 eV, or 11% of that one's binding against free atoms). It found 6 forms that the first hadn't, and missed 3. With a denser mesh (and a metal one layer thicker) or a wider sheet, the binding per atom of 12 clusters of four against free atoms moved by at most 0.09 eV (2%). Heaped less flat moved by at most 0.11 eV (10% of its mean size), but for one case whose new search missed the lowest heap, by 2.0 eV.", "doubts": ["Some of these results are doubtful; see the notes after them."], "note": "Its heaped form reaches 1.3 Å deeper than the flat one, into the surface or a hollow of it, and so isn't a mound on top.", "energies_eV": {"heaped less flat, for the whole cluster (positive if flat is lower)": {"r²SCAN+rVV10": -0.35, "PBEsol": -0.6, "rev-vdW-DF2": -0.6}, "binding per atom, against lone adatoms": {"r²SCAN+rVV10": 0.11, "PBEsol": 0.34, "rev-vdW-DF2": 0.35}, "binding of the last atom, against a lone adatom": {"r²SCAN+rVV10": -0.02, "PBEsol": 0.3, "rev-vdW-DF2": 0.33}, "energy per atom over the bulk metal": {"r²SCAN+rVV10": 1.05, "PBEsol": 0.93, "rev-vdW-DF2": 0.98}, "binding per atom, against free atoms": {"r²SCAN+rVV10": 4.93, "PBEsol": 6.19, "rev-vdW-DF2": 5.78}, "binding against two clusters, of 3 and 2 atoms": {"r²SCAN+rVV10": -0.98, "PBEsol": -0.92, "rev-vdW-DF2": -0.65}}, "agreement_on_the_sign": {"heaped less flat, for the whole cluster (positive if flat is lower)": "all 3 methods agree", "binding per atom, against lone adatoms": "all 3 methods agree"}, "structures_in_r²SCAN+rVV10": {"surface_cell_ang": [[11.04, 0.0], [0.0, 11.71]], "flat": {"shape": "planar", "raised_atoms": 0, "distances_between_neighbours_ang": [2.27, 2.32, 2.92, 2.96, 3.01], "each_atom's_nearest_in_the_slab_ang": ["O 2.00, O 2.02, O 2.06", "O 1.97, O 2.03, O 2.11, O 2.12", "O 1.94, O 2.00, O 2.20", "O 1.96, O 1.99, O 2.08", "O 1.95, O 1.98, O 2.10"], "heights_over_the_clean_slab's_highest_atom_but_H_ang": [-0.01, -0.56, 0.22, -0.05, 0.07], "largest_move_of_a_slab_atom_but_H_ang": 0.68, "bader_charge_e": 6.41, "atoms'_Hirshfeld_moments_muB": [-0.1, -0.7, 0.0, -0.1, -0.1], "moment_of_the_cell_muB": 2.0, "highest_filled_and_lowest_empty_level_on_the_mesh_from_the_vacuum_eV": [-4.42, -4.28], "binding_within_the_cluster_lifted_off_and_frozen_eV": 6.58, "binding_of_that_frozen_cluster_to_the_slab_eV": 17.74, "distance_to_its_periodic_image_ang": 6.3, "atoms_from_its_middle_ang": ["Mo 0.28 2.07 0.06", "Mo 1.52 -0.56 -0.49", "Mo -1.07 -1.88 0.29", "Mo 2.60 2.10 0.02", "Mo -3.33 -1.74 0.13"], "nearest_slab_atoms_ang": ["O -0.70 -3.78 0.36", "O -3.82 -1.45 -1.73", "O 3.12 0.26 0.45", "O 1.48 0.17 -2.32", "O -3.96 -3.62 0.26", "O 3.20 2.47 -1.84", "O -0.20 2.45 -1.84", "O -0.28 -1.51 -1.51", "O -0.20 4.03 0.13", "O -0.20 0.13 0.53", "O 3.11 4.11 0.09", "O -3.87 0.29 0.24", "O 3.11 -1.54 -1.48", "Mo 3.37 0.47 -1.73", "Mo -0.39 0.49 -1.76", "Mo -4.01 -3.49 -1.59", "Mo -0.44 -3.60 -1.51", "Mo -4.01 0.62 -1.52", "Mo -0.36 4.43 -1.65", "Mo 3.31 4.49 -1.66", "O -2.19 -3.54 -2.22", "O 1.42 -3.58 -1.90"]}, "heaped": {"shape": "three-dimensional", "raised_atoms": 2, "distances_between_neighbours_ang": [2.28, 2.3, 2.48, 2.49, 3.37], "each_atom's_nearest_in_the_slab_ang": ["O 2.01, O 2.04", "O 1.96, O 2.04, O 2.06", "O 2.00, O 2.06", "O 1.96, O 1.97, O 2.07", "O 1.95, O 1.99, O 2.05, O 2.07"], "heights_over_the_clean_slab's_highest_atom_but_H_ang": [0.3, 0.06, 0.31, 0.04, -1.89], "largest_move_of_a_slab_atom_but_H_ang": 0.7, "bader_charge_e": 5.73, "atoms'_Hirshfeld_moments_muB": [0.0, 0.0, 0.0, 0.0, 0.0], "moment_of_the_cell_muB": 2.0, "highest_filled_and_lowest_empty_level_on_the_mesh_from_the_vacuum_eV": [-4.53, -4.37], "binding_within_the_cluster_lifted_off_and_frozen_eV": 6.46, "binding_of_that_frozen_cluster_to_the_slab_eV": 18.2, "distance_to_its_periodic_image_ang": 6.9, "atoms_from_its_middle_ang": ["Mo 1.33 -0.30 0.54", "Mo -0.98 2.14 0.30", "Mo 1.38 -2.60 0.54", "Mo -3.26 2.22 0.27", "Mo 1.52 -1.47 -1.65"], "nearest_slab_atoms_ang": ["O 3.47 -1.46 -1.80", "O -3.80 2.48 -1.59", "O -0.45 2.43 -1.57", "O -3.93 0.38 0.48", "O -0.45 -1.57 -1.90", "O -0.55 -3.07 0.46", "O -0.63 0.15 0.61", "O 3.25 0.37 0.42", "O 1.58 -3.46 -2.11", "O -0.45 4.13 0.32", "O 3.34 -3.25 0.47", "O -3.78 4.22 0.28", "O 1.60 0.55 -2.13", "O 1.54 -1.52 -4.11", "Mo -3.91 0.45 -1.39", "Mo -0.33 0.42 -1.47", "Mo -0.31 -3.49 -1.32", "Mo 3.43 -3.53 -1.31", "Mo 3.44 0.63 -1.36", "Mo -0.29 4.47 -1.44", "Mo -3.96 4.59 -1.47", "O -2.20 0.36 -2.04", "Mo 1.54 0.22 -4.33", "O -0.30 0.45 -3.71"]}}, "lone_adatom": {"binding_against_the_free_atom_eV": {"r²SCAN+rVV10": 4.82, "PBEsol": 5.84, "rev-vdW-DF2": 5.43}, "in_r²SCAN+rVV10": {"each_atom's_nearest_in_the_slab_ang": ["O 1.80, O 1.90, O 1.96"], "heights_over_the_clean_slab's_highest_atom_but_H_ang": [-0.17], "largest_move_of_a_slab_atom_but_H_ang": 1.22, "bader_charge_e": 2.05, "atoms'_Hirshfeld_moments_muB": [0.9], "moment_of_the_cell_muB": 2.0, "highest_filled_and_lowest_empty_level_on_the_mesh_from_the_vacuum_eV": [-6.28, -5.97]}}, "free_atom's_unpaired_electrons": {"r²SCAN+rVV10": 6.0, "PBEsol": 6.0, "rev-vdW-DF2": 6.0, "HSE06+D3(BJ)": 6.0}, "bulk_metal_cohesive_energy_eV": {"r²SCAN+rVV10": 5.99, "PBEsol": 7.12, "rev-vdW-DF2": 6.76}, "clean_slab_in_r²SCAN+rVV10": {"band_edges_from_the_vacuum_on_a_2x2_mesh_through_Gamma_eV": [-8.91, -6.58]}, "other_runs": "Those of the lone adatom, the clean slab and the other references are in this pair's record of two atoms, and each smaller cluster's in its own.", "notes_on_the_results": {"doubts": ["An atom of the flat cluster of 4 lies 2.2 Å below the slab's highest atom but H, and so in the surface or a hollow of it.", "An atom of the heaped cluster of 4 lies 1.8 Å below the slab's highest atom but H, and so in the surface or a hollow of it.", "An atom of the heaped cluster lies 1.9 Å below the slab's highest atom but H, and so in the surface or a hollow of it.", "The lowest cluster of 2 lies at another depth than this size's, by over 1.5 Å. So a binding that counts from such a one includes a change of place, and can be large and of either sign.", "With 4 and 5 Mo a learned potential gave a lower structure that came too near its periodic image, such as an endless chain, so a larger cell may hold a lower and longer shape.", "The program questioned the state or energy of the lone adatom in HSE06+D3(BJ) (dispersion_reference_change), the flat cluster of 4 in HSE06+D3(BJ) (dispersion_reference_change), the heaped cluster of 4 in r²SCAN+rVV10 (unconfirmed_state), the heaped cluster of 4 in PBEsol (unconfirmed_state), the heaped cluster of 4 in HSE06+D3(BJ) (dispersion_reference_change, lost_charge_order, unconfirmed_state) and the clean slab in HSE06+D3(BJ) (dispersion_reference_change)."]}, "run_times": ["relaxations with a learned potential, and not DFT, 5 runs (77 atoms): 2 to 50 s each on one shared H100.", "search for a cluster's structures on the learned potential PET-MAD-S v1.6.0 (77 atoms): 1,400 s on 8 vCPUs (AMD EPYC).", "search for a cluster's structures on the learned potential PET-OMat-S v1.0.0 (77 atoms): 1,041 s on 8 vCPUs (AMD EPYC).", "r²SCAN+rVV10 points of a first look at a cluster, in the DFT code, 9 runs (77 atoms): 209 to 840 s each on 8 vCPUs (AMD EPYC, AMD EPYC 9755, Intel Xeon).", "r²SCAN+rVV10 points of a first look at a cluster (first steps chosen on PET-OMat-S v1.0.0, corrected to them), in the DFT code, 6 runs (77 atoms): 255 to 837 s each on 8 vCPUs (AMD EPYC, AMD EPYC 9755, Intel Xeon).", "r²SCAN+rVV10 points of a first look at a cluster (first steps chosen on PET-MAD-S v1.6.0, corrected to them), in the DFT code, 7 runs (77 atoms): 242 to 766 s each on 8 vCPUs (AMD EPYC, Intel Xeon).", "r²SCAN+rVV10 points that relax a cluster (first steps chosen on PET-MAD-S v1.6.0, corrected to them), in the DFT code, 4 runs (77 atoms): 543 to 2,548 s each on 8 vCPUs (AMD EPYC, AMD EPYC 9755, Intel Xeon).", "r²SCAN+rVV10 points that relax a cluster, in the DFT code, 2 runs (77 atoms): 1,079 to 1,453 s each on 8 vCPUs (Intel Xeon).", "r²SCAN+rVV10 points that relax a cluster, with the search for lower states (first steps chosen on PET-MAD-S v1.6.0, corrected to them), in the DFT code, 3 runs (77 atoms): 1,029 to 3,153 s each on 16 vCPUs (AMD EPYC, Intel Xeon, Intel Xeon 6975P-C).", "search for a cluster's structures at the lone adatom's depth, on the learned potential PET-MAD-S v1.6.0 (77 atoms): 121 s on 16 vCPUs (Intel Xeon).", "search for a cluster's structures at the lone adatom's depth, on the learned potential PET-OMat-S v1.0.0 (77 atoms): 166 s on 16 vCPUs (AMD EPYC).", "PBEsol points that relax a cluster, with the search for lower states (first steps chosen on PET-MAD-S v1.6.0, corrected to them), in the DFT code, 2 runs (77 atoms): 391 to 742 s each on 16 vCPUs (AMD EPYC, Intel Xeon 6975P-C).", "rev-vdW-DF2 points that relax a cluster, with the search for lower states (first steps chosen on PET-MAD-S v1.6.0, corrected to them), in the DFT code, 2 runs (77 atoms): 388 to 734 s each on 16 vCPUs (AMD EPYC).", "r²SCAN+rVV10 single points of a cluster lifted off its slab, with the search for lower states, in the DFT code, 2 runs (5 atoms): 1,089 to 1,352 s each on 8 vCPUs (Intel Xeon)."]}